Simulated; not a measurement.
{"material": "P6₃/mmc BN(0001) on P4/nmm LaSF(001)", "family": "junctions of semiconductors and insulators", "design": {"substrate": "LaSF", "film": "BN", "fit": 1}, "method": "One abrupt interface between two stoichiometric slabs in vacuum, at 0 K, with the film strained to the substrate. Indices are on the axes of each space group's standard setting. Each crystal was relaxed beforehand in r²SCAN+rVV10 in VASP. The learned potential PET-MAD ranked its faces and endings, and with D3 chose the arrangement, and but for magnetic metals and some other magnets set the film's thinning and inner displacements and each slab's far face, which DFT holds as they are. r²SCAN+rVV10 in our DFT code (PAW, 480 eV, dipole correction) relaxed up to 6 Å on each side of the interface, and the same atoms of each slab alone, for up to three pairs of endings. The values are those of the pair with the highest work of separation less the cost of its two cuts, which is the potential's less what the bare slabs gain in DFT. Band edges are those of the unstrained bulk crystals in HSE06, plus any spin–orbit shift from r²SCAN in VASP, lined up by the atoms' potentials in each slab's middle, and followed to the interface along any field there.", "check_against_measurements": {"summary": "The valence offsets were compared with published measurements on 103 pairs, whatever face was measured, and the conduction offsets on 40, many of them derived from measured gaps. They were 0.91 and 0.93 eV off (root mean square). Half of the valence offsets were within 0.38 eV, but 19 missed by over 1 eV, and the worst by 3.9 eV. Sorted afterwards, those with a face that is said to be made neutral by a partly filled plane, or with a warning of a field, did no better than predicting no change, and those with a gap of over 6 eV were about 1.2 eV off. The work and the dipole are unchecked. About a fifth of the library was added after this comparison: most of its magnets, ordered alloys and semimetals, every crystal of over 24 atoms, and those with Pr, Nd or a noble gas.", "properties": {"valence offset": {"bar": "missed, with a mean error in a change of 0.92 eV, against a bar of 0.35 and 1.76 for predicting no change", "least_change_taken_as_resolved": "0.95 eV"}, "conduction offset": {"bar": "missed, with a mean error in a change of 0.70 eV, against a bar of 0.35 and 1.42 for predicting no change", "least_change_taken_as_resolved": "0.95 eV"}}}, "warnings": ["Nothing tests how far the two crystals would react in time, or whether this interface could be grown. Other faces, endings or oxygen contents can give very different values."], "substrate": {"formula": "LaSF", "space_group": "P4/nmm", "lattice_lengths_A": [4.039, 4.039, 6.932], "face": "(001)", "cells_in_the_ending": 1, "outer_planes_before_relaxing": "S, La at 0.8 Å, F₂ at 2.4 Å", "on_the_relaxed_bare_face": "each element's outermost atom lies at a depth of 0.0 Å for S, 0.9 Å for La and 2.5 Å for F", "hse06_gap_eV": 2.35, "r2scan_rvv10_gap_without_spin_orbit_coupling_eV": 1.82, "spin_orbit_coupling_included": true, "bare_ionisation_energy_eV": 7.01, "bare_electron_affinity_eV": 4.66}, "film": {"formula": "BN", "space_group": "P6_3/mmc", "lattice_lengths_A": [2.502, 2.502, 6.471], "face": "(0001)", "cells_in_the_ending": 1, "outer_planes_before_relaxing": "BN, BN at 3.2 Å", "on_the_relaxed_bare_face": "each element's outermost atom lies at a depth of 0.0 Å for B and 0.0 Å for N", "note": "The lattice lengths are the unstrained crystal's, and the bare levels the strained film's.", "hse06_gap_eV": 5.52, "r2scan_rvv10_gap_without_spin_orbit_coupling_eV": 4.72, "spin_orbit_coupling_included": false, "bare_ionisation_energy_eV": 6.63, "bare_electron_affinity_eV": 1.12}, "fit": "15 cells of BN(0001) on 5 of LaSF(001), with [25-70] along [120], in 81.6 Å² and 270 atoms; the film is strained by +2.1% and −1.8% in the plane and +0.6% along its normal", "values": {"valence_offset_eV": 0.04, "conduction_offset_eV": 3.2, "work_of_separation_J_per_m2": 0.31, "shortest_distance_across_A": 3.44, "interface_dipole_eV": -0.34, "alignment": "between types I and II, as the two valence edges are nearly level"}, "standard_errors": {}, "definitions": {"valence_offset_eV": "The film's valence edge less the substrate's.", "conduction_offset_eV": "The film's conduction edge less the substrate's.", "work_of_separation_J_per_m2": "The energy to part the interface into two relaxed slabs, with the film still strained.", "shortest_distance_across_A": "The shortest distance between an atom of the substrate and one of the film.", "interface_dipole_eV": "How far joining raises the film's levels against the substrate's, from where a common vacuum level puts them."}, "search": ["the learned potential PET-MAD, with D3's dispersion, relaxed 32 placings, and has a work of separation of 0.29 J/m² for this one", "LaSF ends, before relaxing and in one cell of its face, in S, La at 0.8 Å, F₂ at 2.4 Å", "BN ends, before relaxing and in one cell of its face, in BN, BN at 3.2 Å"], "other_endings": [], "bonding": "shortest distance across 3.44 Å (B–S, the film's atom first); contacts within 1.17 times their covalent radii and 0.7 Å of both atoms' shortest: none", "structure": {"cell_A": [[4.039, 8.077, 0.0], [-8.077, 4.039, 0.0], [0.0, 0.0, 53.76]], "symbols": "S La F F La S S La F F La S S La F F La S S La F F La S S La F F La S S La F F La S S La F F La S S La F F La S S La F F La S S La F F La S S La F F La S S La F F La S S La F F La S S La F F La S S La F F La S B N B N B N B N B N B N B N B N B N B N B N B N B N B N B N B N B N B N B N B N B N B N B N B N B N B N B N B N B N B N B N B N B N B N B N B N B N B N B N B N B N B N B N B N B N B N B N B N B N B N B N B N B N B N B N B N B N B N B N B N B N B N B N B N B N B N B N B N B N B N B N B N B N B N B N B N B N B N B N B N B N B N B N B N B N B N B N B N B N B N", "substrate_atoms": 90, "positions_from_the_learned_potential_A": [[-2.02, 4.04, 7.41], [-4.03, 6.05, 8.3], [-4.03, 4.03, 9.92], [-2.02, 6.05, 9.92], [-2.02, 4.04, 11.52], [-4.04, 6.06, 12.35], [-2.02, 4.04, 14.45], [-4.04, 6.06, 15.27], [-4.04, 4.04, 16.87], [-2.02, 6.06, 16.87], [-2.02, 4.04, 18.46], [-4.04, 6.06, 19.28], [-2.02, 4.04, 21.38], [-4.04, 6.06, 22.2], [-4.04, 4.03, 23.81], [-2.01, 6.06, 23.82], [-2.02, 4.04, 25.39], [-4.04, 6.05, 26.3], [-2.02, 8.08, 7.41], [-4.03, 10.09, 8.3], [-4.03, 8.07, 9.92], [-2.02, 10.09, 9.92], [-2.02, 8.08, 11.52], [-4.04, 10.1, 12.35], [-2.02, 8.08, 14.45], [-4.04, 10.1, 15.27], [-4.04, 8.08, 16.87], [-2.02, 10.1, 16.87], [-2.02, 8.08, 18.46], [-4.04, 10.1, 19.28], [-2.02, 8.08, 21.38], [-4.04, 10.1, 22.2], [-4.03, 8.08, 23.82], [-2.02, 10.09, 23.82], [-2.01, 8.07, 25.42], [-4.04, 10.09, 26.32], [-6.06, 4.04, 7.41], [0.0, 2.01, 8.3], [-4.03, 12.11, 9.92], [-6.06, 6.05, 9.92], [-6.06, 4.04, 11.52], [-0.0, 2.02, 12.35], [-6.06, 4.04, 14.45], [-0.0, 2.02, 15.27], [0.0, 0.0, 16.87], [-6.06, 6.06, 16.87], [-6.06, 4.04, 18.46], [-0.0, 2.02, 19.28], [-6.06, 4.04, 21.38], [-0.0, 2.02, 22.2], [-4.04, 12.11, 23.82], [-6.06, 6.05, 23.81], [-6.06, 4.03, 25.39], [0.01, 2.03, 26.31], [-6.06, 8.08, 7.41], [0.0, 6.05, 8.3], [0.01, 4.03, 9.92], [2.02, 6.05, 9.92], [-6.06, 8.08, 11.52], [0.0, 6.06, 12.35], [2.02, 4.04, 14.45], [0.0, 6.06, 15.27], [-0.0, 4.04, 16.87], [2.02, 6.06, 16.87], [2.02, 4.04, 18.46], [0.0, 6.06, 19.28], [2.02, 4.04, 21.38], [0.0, 6.06, 22.2], [0.01, 4.04, 23.82], [2.02, 6.06, 23.82], [-6.05, 8.08, 25.4], [0.0, 6.06, 26.32], [2.02, 8.08, 7.41], [0.0, 10.09, 8.3], [0.01, 8.07, 9.92], [-2.02, 2.02, 9.92], [2.02, 8.08, 11.52], [0.0, 10.1, 12.35], [2.02, 8.08, 14.45], [0.0, 10.1, 15.27], [-0.0, 8.08, 16.87], [-2.02, 2.02, 16.87], [2.02, 8.08, 18.46], [0.0, 10.1, 19.28], [2.02, 8.08, 21.38], [0.0, 10.09, 22.2], [0.01, 8.07, 23.83], [-2.02, 2.01, 23.82], [2.03, 8.08, 25.44], [-4.04, 2.02, 26.31], [-3.06, 7.21, 46.35], [-4.41, 6.75, 46.35], [-4.41, 6.77, 42.99], [-3.05, 7.22, 42.99], [-3.06, 7.22, 39.64], [-4.42, 6.76, 39.64], [-4.42, 6.77, 36.38], [-3.06, 7.22, 36.38], [-3.07, 7.2, 33.02], [-4.43, 6.75, 33.02], [-4.4, 6.76, 29.7], [-3.05, 7.22, 29.68], [-0.63, 6.67, 46.35], [-1.99, 6.22, 46.35], [-1.98, 6.23, 42.99], [-0.63, 6.68, 42.99], [-0.64, 6.68, 39.64], [-2.0, 6.23, 39.64], [-1.99, 6.23, 36.38], [-0.64, 6.68, 36.38], [-0.65, 6.66, 33.02], [-2.01, 6.21, 33.03], [-1.98, 6.23, 29.69], [-0.63, 6.68, 29.72], [1.79, 6.13, 46.35], [0.43, 5.68, 46.35], [0.44, 5.69, 42.99], [1.8, 6.14, 42.99], [1.78, 6.14, 39.64], [0.43, 5.69, 39.64], [0.43, 5.69, 36.38], [1.79, 6.14, 36.38], [1.77, 6.12, 33.02], [0.42, 5.67, 33.02], [0.44, 5.69, 29.72], [1.79, 6.14, 29.72], [-4.67, 5.32, 46.35], [-6.03, 4.87, 46.35], [-6.02, 4.88, 42.99], [-4.67, 5.34, 42.99], [-4.68, 5.33, 39.64], [-6.03, 4.88, 39.64], [-6.03, 4.88, 36.38], [-4.68, 5.34, 36.38], [-4.69, 5.32, 33.02], [-6.04, 4.86, 33.02], [-6.02, 4.88, 29.73], [-4.66, 5.33, 29.74], [-2.25, 4.78, 46.35], [-3.61, 4.33, 46.35], [-3.6, 4.35, 42.99], [-2.24, 4.8, 42.99], [-2.25, 4.79, 39.64], [-3.61, 4.34, 39.64], [-3.61, 4.34, 36.38], [-2.25, 4.8, 36.38], [-2.26, 4.78, 33.02], [-3.62, 4.32, 33.02], [-3.6, 4.34, 29.71], [-2.24, 4.79, 29.67], [0.17, 4.24, 46.35], [-1.18, 3.79, 46.35], [-1.18, 3.81, 42.99], [0.18, 4.26, 42.99], [0.17, 4.26, 39.64], [-1.19, 3.8, 39.64], [-1.19, 3.81, 36.38], [0.17, 4.26, 36.38], [0.16, 4.24, 33.02], [-1.2, 3.79, 33.02], [-1.17, 3.8, 29.72], [0.18, 4.25, 29.75], [-5.48, 7.74, 46.35], [1.24, 3.25, 46.35], [1.25, 3.27, 42.99], [-5.47, 7.76, 42.99], [-5.49, 7.76, 39.64], [1.24, 3.26, 39.64], [1.24, 3.27, 36.38], [-5.48, 7.76, 36.38], [-5.5, 7.74, 33.02], [1.22, 3.25, 33.02], [1.24, 3.26, 29.74], [-5.48, 7.75, 29.69], [-6.29, 3.44, 46.35], [-3.61, 11.06, 46.35], [-3.6, 11.08, 42.99], [-6.28, 3.45, 42.99], [-6.29, 3.45, 39.64], [-3.61, 11.07, 39.64], [-3.61, 11.08, 36.38], [-6.29, 3.45, 36.38], [-6.3, 3.43, 33.02], [-3.62, 11.06, 33.02], [-3.6, 11.07, 29.7], [-6.28, 3.45, 29.67], [-3.86, 2.9, 46.35], [-1.18, 10.52, 46.35], [-1.18, 10.54, 42.99], [-3.86, 2.91, 42.99], [-3.87, 2.91, 39.64], [-1.19, 10.53, 39.64], [-1.19, 10.54, 36.38], [-3.87, 2.91, 36.38], [-3.88, 2.89, 33.02], [-1.2, 10.52, 33.02], [-1.18, 10.53, 29.68], [-3.86, 2.91, 29.72], [-1.44, 2.36, 46.35], [-2.8, 1.91, 46.35], [-2.79, 1.92, 42.99], [-1.43, 2.38, 42.99], [-1.45, 2.37, 39.64], [-2.8, 1.92, 39.64], [-2.8, 1.92, 36.38], [-1.44, 2.37, 36.38], [-1.46, 2.36, 33.01], [-2.82, 1.9, 33.02], [-2.79, 1.92, 29.69], [-1.44, 2.37, 29.72], [-7.1, 5.86, 46.35], [-0.37, 1.37, 46.35], [-0.37, 1.38, 42.99], [-7.09, 5.88, 42.99], [-7.1, 5.87, 39.64], [-0.38, 1.38, 39.64], [-0.38, 1.38, 36.38], [-7.1, 5.87, 36.38], [-7.11, 5.86, 33.02], [-0.39, 1.36, 33.02], [-0.37, 1.38, 29.71], [-7.09, 5.87, 29.77], [-1.44, 9.09, 46.35], [-2.8, 8.64, 46.35], [-2.79, 8.65, 42.99], [-1.43, 9.11, 42.99], [-1.45, 9.1, 39.64], [-2.8, 8.65, 39.64], [-2.8, 8.65, 36.38], [-1.44, 9.1, 36.38], [-1.45, 9.09, 33.02], [-2.81, 8.63, 33.02], [-2.79, 8.65, 29.71], [-1.44, 9.1, 29.66], [0.98, 8.55, 46.35], [-0.37, 8.1, 46.35], [-0.37, 8.12, 42.99], [0.99, 8.57, 42.99], [0.98, 8.56, 39.64], [-0.38, 8.11, 39.64], [-0.38, 8.11, 36.38], [0.98, 8.57, 36.38], [0.97, 8.55, 33.02], [-0.39, 8.09, 33.02], [-0.37, 8.11, 29.68], [0.99, 8.56, 29.66], [3.41, 8.01, 46.35], [2.05, 7.56, 46.35], [2.05, 7.58, 42.99], [3.41, 8.03, 42.99], [3.4, 8.02, 39.64], [2.04, 7.57, 39.64], [2.04, 7.58, 36.38], [3.4, 8.03, 36.38], [3.39, 8.01, 33.01], [2.03, 7.56, 33.02], [2.06, 7.57, 29.69], [3.41, 8.02, 29.68], [-3.86, 9.63, 46.35], [-5.22, 9.18, 46.35], [-5.21, 9.19, 42.99], [-3.86, 9.64, 42.99], [-3.87, 9.64, 39.64], [-5.23, 9.19, 39.64], [-5.22, 9.19, 36.38], [-3.87, 9.64, 36.38], [-3.88, 9.63, 33.02], [-5.24, 9.17, 33.02], [-5.22, 9.18, 29.72], [-3.86, 9.64, 29.75]], "relaxed_positions_A": [[-2.02, 4.04, 7.41], [-4.03, 6.05, 8.3], [-4.03, 4.03, 9.92], [-2.02, 6.05, 9.92], [-2.02, 4.04, 11.52], [-4.04, 6.06, 12.35], [-2.02, 4.04, 14.45], [-4.04, 6.06, 15.27], [-4.04, 4.04, 16.87], [-2.02, 6.06, 16.87], [-2.02, 4.04, 18.46], [-4.04, 6.06, 19.28], [-2.02, 4.04, 21.38], [-4.04, 6.06, 22.21], [-4.04, 4.04, 23.8], [-2.02, 6.06, 23.8], [-2.02, 4.04, 25.4], [-4.04, 6.06, 26.28], [-2.02, 8.08, 7.41], [-4.03, 10.09, 8.3], [-4.03, 8.07, 9.92], [-2.02, 10.09, 9.92], [-2.02, 8.08, 11.52], [-4.04, 10.1, 12.35], [-2.02, 8.08, 14.45], [-4.04, 10.1, 15.27], [-4.04, 8.08, 16.87], [-2.02, 10.1, 16.87], [-2.02, 8.08, 18.46], [-4.04, 10.1, 19.28], [-2.02, 8.08, 21.38], [-4.04, 10.1, 22.21], [-4.04, 8.08, 23.8], [-2.02, 10.1, 23.8], [-2.02, 8.08, 25.4], [-4.04, 10.09, 26.29], [-6.06, 4.04, 7.41], [0.0, 2.01, 8.3], [-4.03, 12.11, 9.92], [-6.06, 6.05, 9.92], [-6.06, 4.04, 11.52], [0.0, 2.02, 12.35], [-6.06, 4.04, 14.45], [0.0, 2.02, 15.27], [0.0, 0.0, 16.87], [-6.06, 6.06, 16.87], [-6.06, 4.04, 18.46], [0.0, 2.02, 19.28], [-6.06, 4.04, 21.38], [-0.0, 2.02, 22.21], [-4.04, 12.12, 23.8], [-6.06, 6.06, 23.8], [-6.06, 4.04, 25.4], [0.0, 2.02, 26.28], [-6.06, 8.08, 7.41], [0.0, 6.05, 8.3], [0.01, 4.03, 9.92], [2.02, 6.05, 9.92], [-6.06, 8.08, 11.52], [0.0, 6.06, 12.35], [2.02, 4.04, 14.45], [0.0, 6.06, 15.27], [0.0, 4.04, 16.87], [2.02, 6.06, 16.87], [2.02, 4.04, 18.46], [0.0, 6.06, 19.28], [2.02, 4.04, 21.38], [0.0, 6.06, 22.21], [0.0, 4.04, 23.8], [2.02, 6.06, 23.8], [-6.06, 8.08, 25.4], [0.0, 6.06, 26.29], [2.02, 8.08, 7.41], [0.0, 10.09, 8.3], [0.01, 8.07, 9.92], [-2.02, 2.02, 9.92], [2.02, 8.08, 11.52], [0.0, 10.1, 12.35], [2.02, 8.08, 14.45], [0.0, 10.1, 15.27], [0.0, 8.08, 16.87], [-2.02, 2.02, 16.87], [2.02, 8.08, 18.46], [0.0, 10.1, 19.28], [2.02, 8.08, 21.38], [0.0, 10.1, 22.21], [0.0, 8.08, 23.8], [-2.02, 2.02, 23.8], [2.02, 8.08, 25.4], [-4.04, 2.02, 26.28], [-3.02, 7.21, 46.19], [-4.38, 6.75, 46.19], [-4.37, 6.77, 42.83], [-3.02, 7.22, 42.83], [-3.03, 7.22, 39.47], [-4.39, 6.77, 39.47], [-4.38, 6.77, 36.22], [-3.03, 7.22, 36.22], [-3.08, 7.2, 32.98], [-4.44, 6.75, 32.98], [-4.4, 6.76, 29.67], [-3.04, 7.22, 29.68], [-0.6, 6.67, 46.19], [-1.96, 6.22, 46.19], [-1.95, 6.23, 42.83], [-0.59, 6.68, 42.83], [-0.61, 6.68, 39.47], [-1.96, 6.23, 39.47], [-1.96, 6.23, 36.22], [-0.6, 6.68, 36.22], [-0.66, 6.66, 32.97], [-2.02, 6.21, 32.98], [-1.98, 6.23, 29.68], [-0.62, 6.68, 29.71], [1.82, 6.13, 46.19], [0.47, 5.68, 46.19], [0.47, 5.69, 42.83], [1.83, 6.15, 42.83], [1.82, 6.14, 39.47], [0.46, 5.69, 39.47], [0.46, 5.69, 36.22], [1.82, 6.14, 36.22], [1.76, 6.12, 32.97], [0.4, 5.67, 32.98], [0.44, 5.69, 29.68], [1.8, 6.14, 29.68], [-4.64, 5.32, 46.19], [-6.0, 4.87, 46.19], [-5.99, 4.89, 42.83], [-4.63, 5.34, 42.83], [-4.65, 5.33, 39.47], [-6.0, 4.88, 39.47], [-6.0, 4.88, 36.22], [-4.64, 5.34, 36.22], [-4.7, 5.32, 32.98], [-6.06, 4.87, 32.98], [-6.02, 4.88, 29.7], [-4.66, 5.33, 29.71], [-2.22, 4.78, 46.19], [-3.57, 4.33, 46.19], [-3.57, 4.35, 42.83], [-2.21, 4.8, 42.83], [-2.22, 4.8, 39.47], [-3.58, 4.34, 39.47], [-3.58, 4.35, 36.22], [-2.22, 4.8, 36.22], [-2.28, 4.78, 32.98], [-3.63, 4.33, 32.98], [-3.6, 4.34, 29.69], [-2.24, 4.8, 29.66], [0.21, 4.24, 46.19], [-1.15, 3.79, 46.19], [-1.14, 3.81, 42.83], [0.21, 4.26, 42.83], [0.2, 4.26, 39.47], [-1.16, 3.8, 39.47], [-1.15, 3.81, 36.22], [0.2, 4.26, 36.22], [0.15, 4.24, 32.98], [-1.21, 3.79, 32.97], [-1.17, 3.8, 29.68], [0.19, 4.26, 29.69], [-5.45, 7.74, 46.19], [1.27, 3.25, 46.19], [1.28, 3.27, 42.83], [-5.44, 7.76, 42.83], [-5.45, 7.76, 39.47], [1.27, 3.27, 39.47], [1.27, 3.27, 36.22], [-5.45, 7.76, 36.22], [-5.51, 7.74, 32.98], [1.21, 3.25, 32.98], [1.25, 3.27, 29.69], [-5.47, 7.76, 29.65], [-6.26, 3.44, 46.19], [-3.57, 11.06, 46.19], [-3.57, 11.08, 42.83], [-6.25, 3.45, 42.83], [-6.26, 3.45, 39.47], [-3.58, 11.07, 39.47], [-3.58, 11.08, 36.22], [-6.26, 3.45, 36.22], [-6.32, 3.43, 32.98], [-3.63, 11.06, 32.98], [-3.6, 11.07, 29.68], [-6.28, 3.45, 29.65], [-3.83, 2.9, 46.19], [-1.15, 10.52, 46.19], [-1.14, 10.54, 42.83], [-3.83, 2.91, 42.83], [-3.84, 2.91, 39.47], [-1.16, 10.54, 39.47], [-1.15, 10.54, 36.22], [-3.84, 2.91, 36.22], [-3.89, 2.89, 32.97], [-1.21, 10.52, 32.98], [-1.17, 10.54, 29.67], [-3.85, 2.91, 29.71], [-1.41, 2.36, 46.19], [-2.77, 1.91, 46.19], [-2.76, 1.92, 42.83], [-1.4, 2.38, 42.83], [-1.41, 2.37, 39.47], [-2.77, 1.92, 39.47], [-2.77, 1.92, 36.22], [-1.41, 2.37, 36.22], [-1.47, 2.36, 32.98], [-2.83, 1.9, 32.98], [-2.79, 1.92, 29.68], [-1.43, 2.37, 29.68], [-7.06, 5.86, 46.19], [-0.34, 1.37, 46.19], [-0.34, 1.39, 42.83], [-7.06, 5.88, 42.83], [-7.07, 5.87, 39.47], [-0.35, 1.38, 39.47], [-0.35, 1.38, 36.22], [-7.07, 5.88, 36.22], [-7.12, 5.86, 32.97], [-0.4, 1.36, 32.98], [-0.36, 1.38, 29.68], [-7.08, 5.87, 29.71], [-1.41, 9.09, 46.19], [-2.77, 8.64, 46.19], [-2.76, 8.66, 42.83], [-1.4, 9.11, 42.83], [-1.41, 9.1, 39.47], [-2.77, 8.65, 39.47], [-2.77, 8.65, 36.22], [-1.41, 9.11, 36.22], [-1.47, 9.09, 32.98], [-2.83, 8.63, 32.98], [-2.79, 8.65, 29.7], [-1.43, 9.1, 29.67], [1.01, 8.55, 46.19], [-0.34, 8.1, 46.19], [-0.34, 8.12, 42.83], [1.02, 8.57, 42.83], [1.01, 8.56, 39.47], [-0.35, 8.11, 39.47], [-0.35, 8.12, 36.22], [1.01, 8.57, 36.22], [0.95, 8.55, 32.97], [-0.4, 8.1, 32.97], [-0.36, 8.11, 29.68], [0.99, 8.57, 29.67], [3.44, 8.01, 46.19], [2.08, 7.56, 46.19], [2.09, 7.58, 42.83], [3.44, 8.03, 42.83], [3.43, 8.03, 39.47], [2.08, 7.57, 39.47], [2.08, 7.58, 36.22], [3.43, 8.03, 36.22], [3.38, 8.01, 32.98], [2.02, 7.56, 32.97], [2.06, 7.57, 29.68], [3.42, 8.03, 29.67], [-3.83, 9.63, 46.19], [-5.19, 9.18, 46.19], [-5.18, 9.19, 42.83], [-3.83, 9.65, 42.83], [-3.84, 9.64, 39.47], [-5.19, 9.19, 39.47], [-5.19, 9.19, 36.22], [-3.84, 9.64, 36.22], [-3.89, 9.63, 32.97], [-5.25, 9.17, 32.98], [-5.21, 9.19, 29.69], [-3.85, 9.64, 29.73]], "largest_force_eV_per_A": 0.048}, "run_times": ["structure search with the learned potential PET-MAD and D3 (270 atoms): 1,375 s on 16 vCPUs (AMD EPYC).", "r²SCAN+rVV10 potentials and edges of a bulk crystal in our DFT code, 2 runs (4 to 6 atoms): 3 to 9 s each on 16 vCPUs (AMD EPYC, Intel Xeon).", "HSE06 band edges of a bulk crystal in our DFT code, 2 runs (4 to 6 atoms): 4 to 19 s each on 16 vCPUs (AMD EPYC, Intel Xeon).", "r²SCAN+rVV10 relaxation of a slab in our DFT code, 3 runs (90 to 270 atoms): 43 to 533 s each on 16 vCPUs (AMD EPYC, Intel Xeon).", "r²SCAN+rVV10 single point of a slab in our DFT code (270 atoms): 322 s on 60 vCPUs (Intel Xeon).", "r²SCAN+rVV10 single point of a slab in our DFT code, 2 runs (90 to 180 atoms): 84 to 93 s each on 16 vCPUs (AMD EPYC, Intel Xeon)."]}